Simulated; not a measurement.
{"property": "nucleation of a metal on a surface: a small cluster, flat against heaped", "metal": "Ti", "atoms": 4, "substrate": "monolayer WS₂", "series": ["Ti clusters on monolayer WS₂, by the number of atoms", "Clusters of 4 atoms on monolayer WS₂, by the metal", "Clusters of 4 Ti atoms, by the substrate"], "slab": "It's one free-standing layer. Its cell has 48 atoms.", "method": "Plane-wave PAW DFT, with a dipole correction, a 2×2 k-mesh and 0.03 eV of Gaussian smearing, from which the energies are extrapolated to none. r²SCAN+rVV10 (cutoff 450 eV) chose the structures. PBEsol (420 eV) and rev-vdW-DF2 (420 eV) relaxed those again wherever they give a value, with no wider search. Each of these has its own lattice constant. HSE06+D3(BJ) (420 eV) gives single points on r²SCAN+rVV10's structures. In the DFT code each final energy had a search for lower electronic states with collinear spins, which doesn't try every magnetic order. There is no spin–orbit, zero-point or thermal term, and no vibrations were calculated. The free atom is in each method's lowest state, which needn't be the real atom's.", "search": "The learned potentials PET-MAD-S v1.6.0 and PET-OMat-S v1.0.0 (with D3) and a third one relaxed 450 random, grown and altered starts, and any that split or came within 4.3 Å of its periodic image was dropped. r²SCAN+rVV10 at 450 eV on a 1×1 k-mesh shifted off Γ began to relax 16 of their low structures, and went on with 3, of which 2 had the full settings. A potential also chose some of the relaxations' steps, but every structure here ends on DFT's own forces (at most 0.06 eV/Å, or 0.08 in the other relaxed methods).", "definitions": "A cluster is heaped if an atom sits on top of others, or stands over 1.2 Å above one and clearly further from the slab, so an upright one counts. Any other is called flat, and can be tilted, puckered or even three-dimensional. Either may be a saddle. One under which a bond of the slab has parted counts apart, as reacted. Reactions, alloying and defects weren't searched for. But for their difference, the energies are of the lower of flat and heaped, and a positive binding is a gain.", "known_errors": "This method missed our own marks against measurements. In r²SCAN+rVV10, dimers' binding on metals had a median error of 47% (0.09 eV; always guessing the measured median gives 34%), too strong in 6 of 14, with the right sign in 10 of 11 changes over 0.1 eV. Lone atoms' binding, nearly all on metals, had a median error of 26% (0.53 eV; always guessing the measured median gives 15%), too strong in 21 of 26, with the right sign in 48 of 62 changes over 0.1 eV. Whether the flat cluster of six is the lower gave the observed wetting in 50 of 59 pairs, and wrongly said 'wets' in 9 and 'does not wet' in 0, while guessing that metals alone are wetted gets 50. No nitride, silica or passivated face was among these. A search of twice the effort from another seed, on 25 random pairs of this sort, ended over 0.1 eV lower for 8 of 129 structures and as much higher for 1 (by at most 1.2 eV, or 11% of that one's binding against free atoms). It found 6 forms that the first hadn't, and missed 3. With a denser mesh (and a metal one layer thicker) or a wider sheet, the binding per atom of 12 clusters of four against free atoms moved by at most 0.09 eV (2%). Heaped less flat moved by at most 0.11 eV (10% of its mean size), but for one case whose new search missed the lowest heap, by 2.0 eV.", "doubts": ["Some of these results are doubtful; see the notes after them."], "energies_eV": {"heaped less flat, for the whole cluster (positive if flat is lower)": {"r²SCAN+rVV10": 0.08, "PBEsol": 0.22, "rev-vdW-DF2": -0.06, "HSE06+D3(BJ)": 0.28}, "binding per atom, against lone adatoms": {"r²SCAN+rVV10": 1.24, "HSE06+D3(BJ)": 1.12}, "binding of the last atom, against a lone adatom": {"r²SCAN+rVV10": 1.11}, "energy per atom over the bulk metal": {"r²SCAN+rVV10": 1.78, "PBEsol": 1.74, "rev-vdW-DF2": 1.75}, "binding per atom, against free atoms": {"r²SCAN+rVV10": 3.1, "PBEsol": 4.08, "rev-vdW-DF2": 3.64, "HSE06+D3(BJ)": 2.95}, "binding against two clusters, of 2 and 2 atoms": {"r²SCAN+rVV10": 2.68, "PBEsol": 2.99, "rev-vdW-DF2": 2.85, "HSE06+D3(BJ)": 2.31}}, "agreement_on_the_sign": {"heaped less flat, for the whole cluster (positive if flat is lower)": "the methods disagree", "binding per atom, against lone adatoms": "all 4 methods agree"}, "structures_in_r²SCAN+rVV10": {"surface_cell_ang": [[12.68, 0.0], [6.34, 10.98]], "flat": {"shape": "planar", "raised_atoms": 0, "distances_between_neighbours_ang": [2.71, 2.73, 2.73, 3.06, 3.06], "each_atom's_nearest_in_the_slab_ang": ["S 2.25, S 2.29, S 2.53", "S 2.30, S 2.44, S 2.44", "S 2.28, S 2.28, S 2.56", "S 2.25, S 2.29, S 2.53"], "heights_over_the_clean_slab's_highest_atom_but_H_ang": [1.51, 1.56, 1.53, 1.51], "largest_move_of_a_slab_atom_but_H_ang": 0.24, "bader_charge_e": 3.49, "atoms'_Hirshfeld_moments_muB": [0.1, 2.1, 0.9, 0.1], "moment_of_the_cell_muB": 4.0, "highest_filled_and_lowest_empty_level_on_the_mesh_from_the_vacuum_eV": [-3.65, -3.23], "binding_within_the_cluster_lifted_off_and_frozen_eV": 5.21, "binding_of_that_frozen_cluster_to_the_slab_eV": 7.18, "distance_to_its_periodic_image_ang": 8.6, "atoms_from_its_middle_ang": ["Ti -0.76 -1.13 -0.02", "Ti 2.30 -1.32 0.03", "Ti -2.13 1.23 0.00", "Ti 0.60 1.22 -0.02"], "nearest_slab_atoms_ang": ["S 0.81 -0.46 -1.50", "S -0.79 2.46 -1.36", "S -2.53 -0.55 -1.36", "S 2.38 -3.22 -1.50", "S 3.98 -0.45 -1.50", "S -0.80 -3.16 -1.52", "S 2.34 2.28 -1.52", "S -3.94 2.27 -1.50", "W -2.33 1.34 -3.08", "W -0.82 -1.32 -3.13", "W 0.74 1.37 -3.13", "W 2.41 -1.39 -3.12"]}, "heaped": {"shape": "three-dimensional", "raised_atoms": 1, "distances_between_neighbours_ang": [2.58, 2.6, 2.74, 2.76, 2.76, 2.77], "each_atom's_nearest_in_the_slab_ang": ["S 2.28, S 2.29, S 2.54", "S 2.31, S 2.31, S 2.55", "S 3.97", "S 2.30, S 2.31, S 2.56"], "heights_over_the_clean_slab's_highest_atom_but_H_ang": [1.53, 1.56, 3.65, 1.55], "largest_move_of_a_slab_atom_but_H_ang": 0.2, "bader_charge_e": 2.57, "atoms'_Hirshfeld_moments_muB": [0.2, -0.5, 1.7, 0.7], "moment_of_the_cell_muB": 2.0, "highest_filled_and_lowest_empty_level_on_the_mesh_from_the_vacuum_eV": [-3.63, -3.21], "binding_within_the_cluster_lifted_off_and_frozen_eV": 6.48, "binding_of_that_frozen_cluster_to_the_slab_eV": 5.83, "distance_to_its_periodic_image_ang": 9.9, "atoms_from_its_middle_ang": ["Ti -1.41 0.81 -0.54", "Ti 1.36 0.82 -0.51", "Ti 0.09 -0.06 1.57", "Ti -0.03 -1.57 -0.52"], "nearest_slab_atoms_ang": ["S -1.74 -0.96 -1.94", "S -0.03 1.99 -1.94", "S 1.67 -0.96 -1.95", "S -3.17 1.84 -2.06", "S 3.12 1.83 -2.06", "S -0.03 -3.61 -2.06", "W -1.56 0.91 -3.64", "W -0.03 -1.75 -3.64", "W 1.50 0.91 -3.64"]}}, "states_in_HSE06+D3(BJ)": {"flat": {"moment_of_the_cell_muB": 4.0, "highest_filled_and_lowest_empty_level_on_the_mesh_from_the_vacuum_eV": [-3.64, -3.0]}, "heaped": {"moment_of_the_cell_muB": 2.0, "highest_filled_and_lowest_empty_level_on_the_mesh_from_the_vacuum_eV": [-3.7, -2.88]}, "clean slab": {"band_edges_from_the_vacuum_on_a_3x3_mesh_through_Gamma_eV": [-6.12, -3.79]}, "D3's_part_of_heaped_less_flat_which_can_jump_with_coordination_eV": 0.35}, "lone_adatom": {"binding_against_the_free_atom_eV": {"r²SCAN+rVV10": 1.86, "HSE06+D3(BJ)": 1.84}, "in_r²SCAN+rVV10": {"each_atom's_nearest_in_the_slab_ang": ["S 2.37, S 2.43, S 2.43"], "heights_over_the_clean_slab's_highest_atom_but_H_ang": [1.54], "largest_move_of_a_slab_atom_but_H_ang": 0.13, "bader_charge_e": 1.02, "atoms'_Hirshfeld_moments_muB": [2.4], "moment_of_the_cell_muB": 4.0, "highest_filled_and_lowest_empty_level_on_the_mesh_from_the_vacuum_eV": [-3.65, -3.34]}}, "free_atom's_unpaired_electrons": {"r²SCAN+rVV10": 4.0, "PBEsol": 4.0, "rev-vdW-DF2": 3.5, "HSE06+D3(BJ)": 2.0}, "bulk_metal_cohesive_energy_eV": {"r²SCAN+rVV10": 4.87, "PBEsol": 5.82, "rev-vdW-DF2": 5.38}, "clean_slab_in_r²SCAN+rVV10": {"band_edges_from_the_vacuum_on_a_3x3_mesh_through_Gamma_eV": [-5.95, -3.98]}, "other_runs": "Those of the lone adatom, the clean slab and the other references are in this pair's record of two atoms, and each smaller cluster's in its own.", "notes_on_the_results": {"doubts": ["The lone adatom is only metastable. A separate search found one that stretches or opens a bond of the surface, and is more strongly bound by 0.81 eV in r²SCAN+rVV10 (30% of its binding).", "With 2 and 3 Ti a reacted structure lies lower in r²SCAN+rVV10, so the intact ones that the energies use are only metastable."]}, "run_times": ["relaxations with a learned potential, and not DFT, 5 runs (52 atoms): 1 to 15 s each on one shared H100.", "search for a cluster's structures on the learned potential PET-MAD-S v1.6.0 (52 atoms): 180 s on 8 vCPUs (AMD EPYC).", "search for a cluster's structures on the learned potential PET-OMat-S v1.0.0 (52 atoms): 164 s on 8 vCPUs (AMD EPYC).", "r²SCAN+rVV10 points of a first look at a cluster, in the DFT code, 10 runs (52 atoms): 93 to 641 s each on 8 vCPUs (AMD EPYC, Intel Xeon).", "r²SCAN+rVV10 points of a first look at a cluster (first steps chosen on PET-MAD-S v1.6.0, corrected to them), in the DFT code, 3 runs (52 atoms): 197 to 407 s each on 8 vCPUs (AMD EPYC, AMD EPYC 9755, Intel Xeon).", "r²SCAN+rVV10 points of a first look at a cluster (first steps chosen on PET-OMat-S v1.0.0, corrected to them), in the DFT code, 3 runs (52 atoms): 202 to 413 s each on 8 vCPUs (AMD EPYC, Intel Xeon).", "r²SCAN+rVV10 points that relax a cluster (first steps chosen on PET-MAD-S v1.6.0, corrected to them), in the DFT code, 2 runs (52 atoms): 109 to 120 s each on 8 vCPUs (AMD EPYC).", "r²SCAN+rVV10 points that relax a cluster, in the DFT code (52 atoms): 233 s on 8 vCPUs (AMD EPYC).", "r²SCAN+rVV10 points that relax a cluster, with the search for lower states (first steps chosen on PET-MAD-S v1.6.0, corrected to them), in the DFT code, 2 runs (52 atoms): 380 to 778 s each on 16 vCPUs (Intel Xeon, Intel Xeon 6975P-C).", "PBEsol points that relax a cluster, with the search for lower states (first steps chosen on PET-MAD-S v1.6.0, corrected to them), in the DFT code, 2 runs (52 atoms): 109 to 185 s each on 16 vCPUs (AMD EPYC).", "rev-vdW-DF2 points that relax a cluster, with the search for lower states (first steps chosen on PET-MAD-S v1.6.0, corrected to them), in the DFT code, 2 runs (52 atoms): 365 to 405 s each on 16 vCPUs (AMD EPYC 9755, Intel Xeon Platinum 8488C).", "HSE06+D3(BJ) single point of a cluster on its slab, with the search for lower states, in the DFT code, 2 runs (52 atoms): 5,130 to 9,097 s each on 32 vCPUs (Intel Xeon).", "r²SCAN+rVV10 single points of a cluster lifted off its slab, with the search for lower states, in the DFT code, 2 runs (4 atoms): 935 to 1,236 s each on 8 vCPUs (AMD EPYC 9755, Intel Xeon)."]}